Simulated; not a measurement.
{"series": "Single impacts of Ar at 50 eV on bare α-quartz SiO₂(0001), closed by siloxane bridges, along the normal", "what_changes": "the aim", "about": "These values are gathered from the members' own records, and the series may have further members that aren't given here. A pair of members is compared in the methods that have both. The methods disagree on it if two put it in opposite orders, each by more than any stated margin, and it's otherwise too close to tell if one is within that margin. Signs are counted likewise. A percentage is null where the mean size is within the margin. Agreement between methods doesn't show that they're right.", "quantities": [{"quantity": "the share of its energy that the projectile takes away, in %", "methods_and_checks": ["Each value is from one trajectory of a neutral atom into a slab at rest, by Born–Oppenheimer dynamics in VASP in the functional that is named. It hasn't been checked against measurements. The periodic cells are small, which can change what leaves and the damage. Such cells were tested against much larger ones with Ar, on a learned potential. Where either cell lost an atom off its top, both lost as many in about 70%. The counts of broken bonds differed by 28% of their mean. Bonds are judged by distance."], "members": [{"member": "a point 0.1 Å from the highest Si atom", "note": "In r²SCAN: The Ar is reflected, and keeps 2.58 eV (5.2% of its energy). Nothing else leaves within 379 fs. Once relaxed, atoms of the slab that have moved by over 1 Å: 1 Si and 10 O (the deepest began 2.3 Å beneath the host's top). The furthest move is 2.22 Å. Bonds between its remaining atoms that are broken: 1 Si–O. New ones: 2 Si–O (1.74 to 1.76 Å).", "r²SCAN": 5.2}, {"member": "point 1 of an evenly scattered sequence", "note": "In r²SCAN: The Ar is still trapped at the end, and once relaxed lies 1.7 Å beneath the host's top, 2.63 Å from the nearest O. Nothing leaves within 555 fs. Once relaxed, the slab's remaining atoms are within 0.4 Å of their places, and no bond between them is broken or new. Its own record lists a doubt.", "r²SCAN": 0.0}]}, {"quantity": "the projectile's greatest depth beneath the host's highest atom, in Å", "methods_and_checks": ["Each value is from one trajectory of a neutral atom into a slab at rest, by Born–Oppenheimer dynamics in VASP in the functional that is named. It hasn't been checked against measurements."], "members": [{"member": "a point 0.1 Å from the highest Si atom", "r²SCAN": -0.45}, {"member": "point 1 of an evenly scattered sequence", "note": "Its own record lists a doubt.", "r²SCAN": 4.46}]}, {"quantity": "the greatest kinetic energy of any of the slab's atoms, in eV", "methods_and_checks": ["Each value is from one trajectory of a neutral atom into a slab at rest, by Born–Oppenheimer dynamics in VASP in the functional that is named. It hasn't been checked against measurements."], "members": [{"member": "a point 0.1 Å from the highest Si atom", "r²SCAN": 16.43}, {"member": "point 1 of an evenly scattered sequence", "note": "Its own record lists a doubt.", "r²SCAN": 11.71}]}, {"quantity": "the potential energy at the step with the greatest force on the projectile, in eV", "methods_and_checks": ["Single points in VASP on structures from one r²SCAN trajectory for each member, counted from the slab at rest and the projectile far away. All the methods share those structures, and what an impact leaves is partly chance, so their agreement doesn't make a jump between members a trend. No such energy has been checked against a measurement."], "members": [{"member": "a point 0.1 Å from the highest Si atom", "r²SCAN": 29.93, "r²SCAN+rVV10": 29.77, "PBEsol": 28.97, "RPBE": 30.7, "HSE06": 29.8}, {"member": "point 1 of an evenly scattered sequence", "note": "Its own record lists a doubt.", "r²SCAN": 20.54, "r²SCAN+rVV10": 20.26, "PBEsol": 19.32, "RPBE": 21.23}], "agreement": {"margin": 0.2, "all methods": {"on_each_member's_sign": {"agree": 2, "disagree": 0}, "on_each_pair's_order": {"agree": 1, "disagree": 0}}, "r²SCAN+rVV10 against r²SCAN": {"on_each_member's_sign": {"agree": 2, "disagree": 0}, "on_each_pair's_order": {"agree": 1, "disagree": 0}, "mean_difference": -0.22, "mean_absolute_difference_as_percent_of_the_mean_size": 0.9, "mean_absolute_difference_in_changes_between_members_as_percent_of_their_mean_size": 1.3}, "PBEsol against r²SCAN": {"on_each_member's_sign": {"agree": 2, "disagree": 0}, "on_each_pair's_order": {"agree": 1, "disagree": 0}, "mean_difference": -1.09, "mean_absolute_difference_as_percent_of_the_mean_size": 4.3, "mean_absolute_difference_in_changes_between_members_as_percent_of_their_mean_size": 2.8}, "RPBE against r²SCAN": {"on_each_member's_sign": {"agree": 2, "disagree": 0}, "on_each_pair's_order": {"agree": 1, "disagree": 0}, "mean_difference": 0.73, "mean_absolute_difference_as_percent_of_the_mean_size": 2.9, "mean_absolute_difference_in_changes_between_members_as_percent_of_their_mean_size": 0.9}}}, {"quantity": "the lasting energy of the relaxed slab and of all that left it, in eV", "methods_and_checks": ["Single points in VASP on structures from one r²SCAN trajectory for each member, counted from the slab at rest and the projectile far away. All the methods share those structures, and what an impact leaves is partly chance, so their agreement doesn't make a jump between members a trend. No such energy has been checked against a measurement. The periodic cells are small, which can change what leaves and the damage. Such cells were tested against much larger ones with Ar, on a learned potential. Where either cell lost an atom off its top, both lost as many in about 70%. The counts of broken bonds differed by 28% of their mean. Bonds are judged by distance."], "members": [{"member": "a point 0.1 Å from the highest Si atom", "r²SCAN": 4.06, "r²SCAN+rVV10": 4.02, "PBEsol": 3.77, "RPBE": 3.99}, {"member": "point 1 of an evenly scattered sequence", "note": "Its own record lists a doubt.", "r²SCAN": 2.16, "r²SCAN+rVV10": 1.96, "PBEsol": 2.07, "RPBE": 3.03}], "agreement": {"margin": 0.3, "all methods": {"on_each_member's_sign": {"agree": 2, "disagree": 0}, "on_each_pair's_order": {"agree": 1, "disagree": 0}}, "r²SCAN+rVV10 against r²SCAN": {"on_each_member's_sign": {"agree": 2, "disagree": 0}, "on_each_pair's_order": {"agree": 1, "disagree": 0}, "mean_difference": -0.12, "mean_absolute_difference_as_percent_of_the_mean_size": 3.9, "mean_absolute_difference_in_changes_between_members_as_percent_of_their_mean_size": 8.4}, "PBEsol against r²SCAN": {"on_each_member's_sign": {"agree": 2, "disagree": 0}, "on_each_pair's_order": {"agree": 1, "disagree": 0}, "mean_difference": -0.19, "mean_absolute_difference_as_percent_of_the_mean_size": 6.1, "mean_absolute_difference_in_changes_between_members_as_percent_of_their_mean_size": 10.5}, "RPBE against r²SCAN": {"on_each_member's_sign": {"agree": 2, "disagree": 0}, "on_each_pair's_order": {"agree": 1, "disagree": 0}, "mean_difference": 0.4, "mean_absolute_difference_as_percent_of_the_mean_size": 15.1, "mean_absolute_difference_in_changes_between_members_as_percent_of_their_mean_size": 49.5}}}]}